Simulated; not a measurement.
{"series": "Single impacts of Ar on graphite(0001), at 60° from the normal, aimed at point 1 of an evenly scattered sequence", "what_changes": "the impact's energy", "about": "These values are gathered from the members' own records, and the series may have further members that aren't given here. A pair of members is compared in the methods that have both. The methods disagree on it if two put it in opposite orders, each by more than any stated margin, and it's otherwise too close to tell if one is within that margin. Signs are counted likewise. A percentage is null where the mean size is within the margin. Agreement between methods doesn't show that they're right.", "quantities": [{"quantity": "the share of its energy that the projectile takes away, in %", "methods_and_checks": ["Each value is from one trajectory of a neutral atom into a slab at rest, by Born–Oppenheimer dynamics in VASP in the functional that is named. In r²SCAN this method passed our check against measured scattering and trapping of noble gases on graphite, which doesn't test damage or sputtering. The periodic cells are small, which can change what leaves and the damage. Such cells were tested against much larger ones with Ar, on a learned potential. Where either cell lost an atom off its top, both lost as many in about 70%. The counts of broken bonds differed by 28% of their mean. Bonds are judged by distance."], "members": [{"member": "5 eV", "note": "In r²SCAN: The Ar is reflected, and keeps 3.82 eV (76.3% of its energy). Nothing else leaves within 250 fs. No bond is left broken or new. Its own record lists a doubt.", "r²SCAN": 76.3}, {"member": "14 eV", "note": "In r²SCAN: The Ar is reflected, and keeps 9.49 eV (67.8% of its energy). Nothing else leaves within 201 fs. No bond is left broken or new. Its own record lists a doubt.", "r²SCAN": 67.8, "PBEsol": 68.6}]}, {"quantity": "the projectile's greatest depth beneath the host's highest atom, in Å", "methods_and_checks": ["Each value is from one trajectory of a neutral atom into a slab at rest, by Born–Oppenheimer dynamics in VASP in the functional that is named. In r²SCAN this method passed our check against measured scattering and trapping of noble gases on graphite, which doesn't test damage or sputtering."], "members": [{"member": "5 eV", "note": "Its own record lists a doubt.", "r²SCAN": -2.26}, {"member": "14 eV", "note": "Its own record lists a doubt.", "r²SCAN": -1.91, "PBEsol": -1.88}]}, {"quantity": "the greatest kinetic energy of any of the slab's atoms, in eV", "methods_and_checks": ["Each value is from one trajectory of a neutral atom into a slab at rest, by Born–Oppenheimer dynamics in VASP in the functional that is named. In r²SCAN this method passed our check against measured scattering and trapping of noble gases on graphite, which doesn't test damage or sputtering."], "members": [{"member": "5 eV", "note": "Its own record lists a doubt.", "r²SCAN": 0.22}, {"member": "14 eV", "note": "Its own record lists a doubt.", "r²SCAN": 0.65, "PBEsol": 0.67}]}, {"quantity": "the potential energy at the step with the greatest force on the projectile, in eV", "methods_and_checks": ["Single points in VASP on structures from one r²SCAN trajectory for each member, counted from the slab at rest and the projectile far away. All the methods share those structures, and what an impact leaves is partly chance, so their agreement doesn't make a jump between members a trend. No such energy has been checked against a measurement."], "members": [{"member": "5 eV", "note": "Its own record lists a doubt.", "r²SCAN": 0.94, "r²SCAN+rVV10": 0.85, "PBEsol": 0.88, "RPBE": 1.1}, {"member": "14 eV", "note": "Its own record lists a doubt.", "r²SCAN": 2.66, "r²SCAN+rVV10": 2.52, "PBEsol": 2.42, "RPBE": 2.95}], "agreement": {"margin": 0.2, "all methods": {"on_each_member's_sign": {"agree": 2, "disagree": 0}, "on_each_pair's_order": {"agree": 1, "disagree": 0}}, "r²SCAN+rVV10 against r²SCAN": {"on_each_member's_sign": {"agree": 2, "disagree": 0}, "on_each_pair's_order": {"agree": 1, "disagree": 0}, "mean_difference": -0.115, "mean_absolute_difference_as_percent_of_the_mean_size": 6.4, "mean_absolute_difference_in_changes_between_members_as_percent_of_their_mean_size": 2.9}, "PBEsol against r²SCAN": {"on_each_member's_sign": {"agree": 2, "disagree": 0}, "on_each_pair's_order": {"agree": 1, "disagree": 0}, "mean_difference": -0.15, "mean_absolute_difference_as_percent_of_the_mean_size": 8.3, "mean_absolute_difference_in_changes_between_members_as_percent_of_their_mean_size": 10.5}, "RPBE against r²SCAN": {"on_each_member's_sign": {"agree": 2, "disagree": 0}, "on_each_pair's_order": {"agree": 1, "disagree": 0}, "mean_difference": 0.225, "mean_absolute_difference_as_percent_of_the_mean_size": 12.5, "mean_absolute_difference_in_changes_between_members_as_percent_of_their_mean_size": 7.6}}}]}